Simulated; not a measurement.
{"material": "amorphous Ge₁₈Si₁₀Se₅₁.₁S₂₀.₉", "family": "chalcogenide glasses", "design": {"Ge": 18, "As": 0, "Sb": 0, "Si": 10, "Ga": 0, "chalcogens": {"Se": 71, "S": 29}}, "nominal_atomic_percent": {"Ge": 18, "Si": 10, "Se": 51.12, "S": 20.88}, "method": "One small cell of this glass, which a learned potential quenched from the melt. r²SCAN-D3 in the DFT code relaxed the atoms without spin, in a cell whose volume the potential had set, and HSE06 was run on the result. A gap lies between a cell's highest filled and lowest empty levels at Γ. The gap without tail states leaves about four orbitals per hundred atoms out of each band. The formation energy is from the elements' crystals, with no correction. The quench is many orders of magnitude faster than any real melt's, and the glass has no hydrogen or pores, so a deposited film may be denser or lighter. This composition may crystallise or unmix when it is really melted. In tests r²SCAN-D3 lowered the potential's resting cells by 20 to 75 meV/atom, so the potential's structures are approximate.", "check_against_measurements": "None of these values has been checked against measurements.", "atoms_in_the_cell": {"Ge": 14, "S": 17, "Se": 41, "Si": 8}, "shows_crystalline_order": false, "formation_energy_ev_per_atom": -0.237, "r2scan_gap_ev": 1.148, "r2scan_gap_without_tail_states_ev": 1.834, "hse06_gap_ev": 1.758, "hse06_gap_without_tail_states_ev": 2.466, "relaxation": {"converged": true, "steps": 13, "energy_change_ev": -1.591, "largest_force_left_ev_per_angstrom": 0.043}, "structure_from_the_learned_potential": {"cubic_cell_side_angstrom": 13.758, "positions_angstrom": {"Ge": [[5.43, 7.105, 10.143], [12.096, 2.967, 5.339], [0.144, 9.641, 2.11], [2.539, 8.989, 0.566], [0.28, 7.492, 8.863], [3.297, 11.108, 5.924], [11.14, 12.05, 10.345], [6.989, 10.704, 5.976], [3.955, 3.236, 7.169], [0.103, 4.662, 3.02], [7.335, 5.175, 12.97], [7.184, 13.499, 3.931], [11.711, 4.793, 8.738], [0.617, 11.908, 4.892]], "S": [[4.39, 10.021, 13.657], [12.361, 5.05, 4.616], [2.522, 7.436, 8.485], [12.032, 0.29, 9.938], [9.128, 6.892, 3.593], [1.915, 3.985, 7.663], [0.585, 9.748, 13.638], [11.377, 11.495, 12.497], [6.065, 0.906, 13.471], [2.228, 9.127, 2.762], [7.507, 6.912, 9.117], [13.651, 6.283, 1.461], [8.403, 9.725, 7.415], [9.595, 1.467, 12.243], [2.698, 12.458, 4.246], [5.376, 9.378, 9.509], [4.847, 5.25, 6.855]], "Se": [[8.8, 12.111, 9.98], [2.044, 6.713, 5.128], [3.635, 12.38, 7.911], [13.6, 1.483, 4.208], [13.414, 5.644, 10.166], [2.539, 1.081, 0.008], [8.568, 9.953, 10.912], [13.711, 9.474, 10.153], [5.996, 7.833, 2.298], [12.919, 11.58, 3.042], [2.344, 4.72, 3.847], [8.891, 3.96, 5.676], [3.21, 2.881, 12.417], [12.504, 13.2, 13.354], [9.694, 4.363, 9.968], [12.423, 2.766, 7.682], [8.257, 7.6, 1.671], [6.858, 7.531, 12.44], [9.635, 4.957, 13.567], [1.201, 9.965, 6.135], [6.581, 3.727, 11.244], [5.08, 1.906, 8.722], [8.116, 4.919, 3.671], [13.522, 13.614, 6.255], [5.001, 9.517, 5.51], [6.982, 1.923, 3.116], [12.47, 7.791, 2.578], [12.823, 7.647, 6.829], [3.866, 1.702, 5.398], [10.827, 6.577, 7.421], [5.63, 12.444, 2.509], [12.564, 3.064, 12.151], [3.38, 1.719, 2.115], [12.098, 10.533, 8.79], [3.217, 6.829, 13.684], [13.385, 2.602, 2.011], [9.339, 12.573, 3.771], [6.887, 13.228, 6.367], [9.969, 2.046, 4.826], [8.466, 10.395, 4.082], [5.939, 4.347, 0.939]], "Si": [[5.153, 8.028, 0.168], [11.657, 1.005, 11.909], [4.789, 0.385, 7.035], [2.8, 5.842, 7.108], [5.48, 0.839, 1.77], [7.403, 9.009, 9.154], [10.332, 3.474, 11.968], [5.424, 2.892, 13.02]]}}, "structure_relaxed_by_dft": {"cubic_cell_side_angstrom": 13.758, "positions_angstrom": {"Ge": [[5.52, 7.098, 9.986], [12.072, 3.011, 5.203], [0.242, 9.66, 2.202], [2.592, 8.886, 0.629], [0.149, 7.581, 8.856], [3.321, 11.151, 5.971], [11.233, 12.024, 10.47], [7.009, 10.716, 5.842], [4.169, 3.237, 7.342], [13.757, 4.791, 2.903], [7.398, 5.121, 12.955], [7.306, 13.535, 3.526], [11.579, 4.866, 8.622], [0.62, 12.047, 5.062]], "S": [[4.508, 9.825, 13.671], [12.112, 5.079, 4.387], [2.403, 7.428, 8.578], [12.083, 0.264, 10.008], [8.684, 6.854, 4.272], [2.162, 3.829, 8.097], [0.71, 9.829, 13.743], [11.619, 11.554, 12.656], [6.016, 0.871, 13.154], [2.281, 9.018, 2.839], [7.697, 7.049, 9.138], [13.331, 6.377, 1.341], [8.399, 10.066, 7.424], [9.655, 1.461, 12.324], [2.753, 12.507, 4.309], [5.366, 9.361, 9.413], [4.88, 5.348, 7.109]], "Se": [[8.879, 12.212, 10.299], [2.025, 6.603, 5.348], [3.826, 12.403, 7.94], [13.504, 1.501, 4.072], [13.177, 5.749, 10.163], [2.484, 1.096, 13.404], [8.599, 9.97, 10.936], [0.141, 9.666, 10.008], [5.918, 7.585, 2.429], [13.011, 11.566, 3.156], [2.222, 4.83, 3.817], [8.642, 3.598, 6.165], [3.179, 2.93, 12.087], [12.709, 13.348, 13.416], [9.672, 3.932, 9.715], [12.668, 3.072, 7.493], [8.282, 7.152, 2.163], [6.943, 7.469, 12.586], [9.71, 4.972, 13.423], [1.261, 10.08, 6.278], [6.661, 3.813, 11.106], [5.54, 1.747, 8.594], [7.487, 4.994, 4.743], [13.334, 13.605, 6.339], [5.004, 9.538, 5.529], [6.93, 1.96, 2.789], [12.343, 7.985, 2.485], [12.774, 7.537, 6.758], [3.832, 1.759, 5.497], [10.704, 6.778, 7.525], [5.789, 12.38, 2.164], [12.595, 3.132, 12.069], [3.316, 1.637, 1.768], [12.006, 10.477, 8.857], [3.237, 6.678, 0.023], [13.5, 2.76, 1.854], [9.4, 12.443, 3.683], [6.911, 13.224, 6.014], [9.902, 2.048, 4.935], [8.243, 10.414, 3.796], [5.805, 4.281, 0.744]], "Si": [[5.195, 7.831, 0.271], [11.722, 1.031, 11.955], [4.876, 0.34, 6.926], [2.761, 5.735, 7.328], [5.445, 0.787, 1.455], [7.431, 9.138, 9.117], [10.337, 3.433, 11.843], [5.364, 2.861, 12.733]]}}, "run_times": ["a learned potential's quench at 0.5 K/ps in LAMMPS, 4 melts to a run, 4 runs (399 to 401 atoms): 5,712 to 5,968 s each on 4 vCPUs (AMD EPYC).", "a learned potential's quench of 6 small cells in LAMMPS (80 atoms): 242 s on 4 vCPUs (AMD EPYC).", "r²SCAN-D3 relaxation, 6 runs (78 to 82 atoms): 94 to 304 s each on 16 vCPUs (AMD EPYC, Intel Xeon).", "r²SCAN-D3 single point, 6 runs (78 to 82 atoms): 9 to 32 s each on 16 vCPUs (AMD EPYC, Intel Xeon).", "HSE06 single point, 6 runs (78 to 82 atoms): 24 to 45 s each on 16 vCPUs (AMD EPYC)."]}